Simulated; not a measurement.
{"formula": "Sr2Pt9Al16", "space_group": "Immm", "property": "electric field gradients and quadrupole couplings", "method": {"name": "r²SCAN", "program": "dft", "known_error": "In our tests on 74 crystals, 83 quadrupole couplings of various elements lay typically 10% from the measured ones, and within 25% four times in five, though small ones can be far off."}, "notes": ["Spin–orbit coupling is left out, which can move the gradients at and beside Pt. In our tests it moved some heavy elements' by next to nothing, and Bi's in Bi₂Se₃ by over half."], "caution": "Some of these results are doubtful; see the notes after them.", "values": {"sites": null}, "structure": {"cell": {"a": 4.174, "b": 11.959, "c": 18.409}, "sites": [["Sr", "4i", 0, 0, 0.2288], ["Pt", "2a", 0, 0, 0], ["Pt", "4h", 0, 0.2505, 0.5], ["Pt", "4j", 0.5, 0, 0.3793], ["Pt", "8l", 0, 0.3104, 0.3418], ["Al", "4g", 0, 0.3844, 0], ["Al", "4j", 0.5, 0, 0.0854], ["Al", "8l", 0, 0.1174, 0.3933], ["Al", "8l", 0, 0.1708, 0.0793], ["Al", "8l", 0, 0.3054, 0.2048]], "relaxed_in": "r²SCAN", "starting_structure": "a guess, made by putting other elements into another crystal's structure, and relaxing or resizing it with learned potentials"}, "ground_state": {"method": "r²SCAN", "program": "dft", "energy_above_hull_meV_per_atom": 0, "magnetic_order": "none"}, "notes_on_the_results": {"notes": ["The gradients are for atoms at rest. Vzz is the tensor's principal value of largest size, in 10²¹ V/m², and η its asymmetry. A site's number counts its element's sites in the structure's order. None is given as a value, since a gradient at Pt didn't settle.", "At Pt1, Vzz = −22.7 along c and η = 0.83.", "At Pt2, Vzz = +20.3 along b and η = 0.40.", "The gradient at Pt3 didn't settle, since its Vzz of about −1.79 changes by 0.49 on a coarser mesh of k-points.", "At Pt4, Vzz = +4.48 at 25° to its shortest bond (to Al) and η = 0.73. A coarser mesh of k-points changes it by 8%.", "By Löwdin's projections, Pt1's d orbitals hold 9.09 electrons, and dxy + dx²−y² − (dxz + dyz)/2 − dz² is +0.03, with z along the axis of Vzz; Pt2's d orbitals hold 9.04 electrons, and dxy + dx²−y² − (dxz + dyz)/2 − dz² is −0.02, with z along the axis of Vzz; Pt4's d orbitals hold 9.04 electrons, and dxy + dx²−y² − (dxz + dyz)/2 − dz² is −0.03, with z along the axis of Vzz. These counts move charge from anions to cations, so they compare only between sites with like neighbours, and to about 0.03 electron. A positive imbalance makes Vzz more positive, but uneven p orbitals, which aren't counted, often outweigh it.", "Vzz at other sites: Sr −3.87, Al1 −1.35, Al2 +0.54, Al3 +2.13, Al4 +2.64, Al5 −1.12.", "At another element's site that isn't called unsure, a coarser mesh of k-points may change the gradient by up to a quarter, or by 0.04 × 10²¹ V/m² where it is small."]}, "run_times": {"this_property": ["r²SCAN single point with electric field gradients, 2 runs (27 atoms, 800 eV cutoff): 42 s (144 k-points) and 63 s (216 k-points) on 16 vCPUs (AMD EPYC).", "r²SCAN single point (27 atoms, 216 k-points): 24 s on 16 vCPUs (AMD EPYC).", "Together these used 34 vCPU-minutes."]}}